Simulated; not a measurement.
{"formula": "CaLa3VO8", "space_group": "Cmcm", "property": "orbital make-up of the electronic states", "method": {"name": "r²SCAN, with Löwdin's projections of the states", "program": "our DFT code", "known_error": "In our tests on 61 crystals, our DFT code and VASP agreed within 0.05 eV on a centre and 1 point on a share nine times in ten, but another choice of orbitals often changes a share by 10 to 60% of itself, and typically moves a centre by 0.1 eV, or by 0.3 for an early metal's d and 0.7 for a metal's p."}, "notes": ["Our DFT code projects the states on free atoms' orbitals, made orthogonal by Löwdin's method, and our own script averages over energy, so counts and shares are approximate.", "A shell's centre is the mean energy of the middle 80% of its filled states, over all its element's atoms, and its marks are the means around their 10% and 90% points. Its count includes its share of the bonds, so a formally empty shell has one too.", "What a shell has below the lowest energy that is counted, as in the 2s bands of N, O and F, is left out, so its count can be short.", "Energies are from the valence-band top, and states are counted down to −12 eV. A shell may have gaps between its marks, so its centre is a mean and needn't be a level. Weight in a distant band can pull a mark far out, and the centre too.", "The shares of the highest filled and the lowest empty state are means over any states that are degenerate with them. Those within 0.3 eV can differ, since a flatter band nearby can outweigh that state.", "The rest of the states lies in shells that aren't named, such as most elements' outer s, or in no orbital, as between the atoms. Most metals' empty p shells aren't projected on, so their neighbours' counts and shares take in part of that weight.", "The empty d shell of Ca is projected on for the shares, and not for the counts.", "The d shells of Ca and La are wide enough to take in part of the neighbours' states, so their weight in the filled states can be too high.", "The f shell of La is empty in the free atom, so its count is mixed in from other states, and its weight in the filled states depends much on the projection.", "r²SCAN puts the empty f levels of La too low, so their share of the lowest empty states can be too high.", "The remaining notes are on the crystal's structure and ground state.", "In our tests on thirteen oxides of pentavalent V, the gap in r²SCAN was from 13% narrower than the measured one to 30% wider, and more often wider."], "values": {"filled_shells": {"La 5d": {"electrons_per_atom": 1.2, "centre_eV": -1.9, "lower_mark_eV": -3.7, "upper_mark_eV": -0.8}, "La 4f": {"electrons_per_atom": 0.2, "centre_eV": -1.03, "lower_mark_eV": -2.4, "upper_mark_eV": -0.3}, "V 3d": {"electrons_per_atom": 3.0, "centre_eV": -3.98, "lower_mark_eV": -4.3, "upper_mark_eV": -3.2}, "O 2p": {"electrons_per_atom": 4.8, "centre_eV": -1.97, "lower_mark_eV": -4.0, "upper_mark_eV": -0.5}}, "shares_within_0.3_eV_of_the_valence_band_top_percent": {"O 2p": 88, "La 4f": 4, "La 5d": 3, "Ca 3d": 1, "the rest": 5}, "shares_within_0.3_eV_of_the_conduction_band_bottom_percent": {"V 3d": 68, "O 2p": 22, "La 5d": 3, "Ca 3d": 2, "La 4f": 1, "the rest": 3}, "shares_of_the_highest_filled_state_percent": {"O 2p": 90, "La 4f": 3, "La 5d": 1, "the rest": 5}, "shares_of_the_lowest_empty_state_percent": {"V 3d": 67, "O 2p": 19, "La 5d": 5, "La 4f": 3, "Ca 3d": 1, "the rest": 5}}, "structure": {"cell": {"a": 5.937, "b": 18.088, "c": 7.614}, "sites": [["Ca", "4c", 0, 0.2139, 0.25], ["La", "4c", 0, 0.0158, 0.25], ["La", "8f", 0, 0.3954, 0.5136], ["V", "4c", 0, 0.8028, 0.25], ["O", "8e", 0.2573, 0, 0], ["O", "8f", 0, 0.2485, 0.5626], ["O", "8g", 0.2439, 0.8554, 0.25], ["O", "8g", 0.2453, 0.1221, 0.25]], "relaxed_in": "r²SCAN", "starting_structure": "a guess, made by putting other elements into another crystal's structure, and relaxing or resizing it with learned potentials"}, "ground_state": {"method": "r²SCAN", "program": "our DFT code", "energy_above_hull_meV_per_atom": 0, "magnetic_order": "none"}, "run_times": {"this_property": ["Our DFT code, r²SCAN single point with density of states, 2 runs (26 atoms, 100 k-points, 800-point k-mesh for the density of states): 72 to 74 s each on 16 vCPUs (AMD EPYC).", "Of these, the runs added for the analysis of the shells (methods run: r²SCAN) used 20 vCPU-minutes.", "Of these, the runs added for the analysis of the band edges (methods run: r²SCAN) used 19 vCPU-minutes.", "A calculation may also rest on runs that weren't added for it."]}}